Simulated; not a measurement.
{"series": "Pairs of an interstitial F with a defect on a site of Si in 4H-SiC, at the charge -2", "what_changes": "the partner", "about": "These values are gathered from the members' own records, and the series may have further members that aren't given here. A pair of members is compared in the methods that have both. The methods disagree on it if two put it in opposite orders, each by more than any stated margin, and it's otherwise too close to tell if one is within that margin. Signs are counted likewise. A percentage is null where the mean size is within the margin. Agreement between methods doesn't show that they're right.", "quantities": [{"quantity": "the relaxation volume with the Fermi level tied to the valence band's edge, in Å³", "methods_and_checks": ["Plane-wave PAW DFT, from supercells' stresses, with each method on its own lattice. Against measurements, and as a share of their mean size, HSE06 missed the volumes of 12 dopants in Si, Ge, GaAs and diamond by 20% on average, the pressure shifts of 16 levels in Si, Ge, GaAs and InP by 19%, and the traceless dipoles of 6 defects in Si and diamond by 26%, with every clear sign right. Most of those levels' shifts are largely the band's own. No other host was checked, and so no oxide or nitride."], "members": [{"member": "Al on a site of Si", "note": "In the search this pair lay above its separated parts at every Fermi level, so it isn't bound, and would last only while they can't move.", "HSE06": 12.6, "DD-r²SCAN": 12.6, "r²SCAN": 12.7}, {"member": "B on a site of Si", "note": "In the search this pair lay above its separated parts at every Fermi level, so it isn't bound, and would last only while they can't move.", "HSE06": 3.2, "DD-r²SCAN": 3.4, "r²SCAN": 3.4}, {"member": "Ga on a site of Si", "note": "In the search this pair lay above its separated parts at every Fermi level, so it isn't bound, and would last only while they can't move.", "HSE06": 13.5, "DD-r²SCAN": 13.5, "r²SCAN": 13.6}, {"member": "Sc on a site of Si", "HSE06": 17.9, "DD-r²SCAN": 18.0, "r²SCAN": 18.0}, {"member": "a vacancy of Si", "HSE06": 9.0, "DD-r²SCAN": 8.9, "r²SCAN": 8.8}, {"member": "vanadium on a site of Si", "HSE06": 14.6, "DD-r²SCAN": 14.8, "r²SCAN": 14.5}], "agreement": {"margin": 0.7, "all methods": {"on_each_member's_sign": {"agree": 6, "disagree": 0}, "on_each_pair's_order": {"agree": 15, "disagree": 0}}, "DD-r²SCAN against HSE06": {"on_each_member's_sign": {"agree": 6, "disagree": 0}, "on_each_pair's_order": {"agree": 15, "disagree": 0}, "mean_difference": 0.0667, "mean_absolute_difference_as_percent_of_the_mean_size": 0.8, "mean_absolute_difference_in_changes_between_members_as_percent_of_their_mean_size": 2.4}, "r²SCAN against HSE06": {"on_each_member's_sign": {"agree": 6, "disagree": 0}, "on_each_pair's_order": {"agree": 15, "disagree": 0}, "mean_difference": 0.0333, "mean_absolute_difference_as_percent_of_the_mean_size": 1.1, "mean_absolute_difference_in_changes_between_members_as_percent_of_their_mean_size": 2.9}}}]}